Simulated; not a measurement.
{"series": "Adsorption of O2 on bixbyite Y₂O₃(111)", "what_changes": "how the surface is ended", "about": "These values are gathered from the members' own records, and the series may have further members that aren't given here. A pair of members is compared in the methods that have both. The methods disagree on it if two put it in opposite orders, each by more than any stated margin, and it's otherwise too close to tell if one is within that margin. Signs are counted likewise. A percentage is null where the mean size is within the margin. Agreement between methods doesn't show that they're right.", "quantities": [{"quantity": "adsorption energy, in eV", "methods_and_checks": ["Plane-wave PAW DFT, with one adsorbate in a periodic slab's cell. A learned potential proposed the poses, r²SCAN+rVV10 relaxed the best, and the other functionals took its lowest structure, which they relaxed again on metals and left as it was elsewhere, so another form may be lower in them. Each value is for the lowest structure found in which the adsorbate stays whole, counted from the clean slab and the free adsorbate, and is negative for binding. A member that reacted in every start, or in effect in its lowest structure, is missing. Reactions weren't searched for and no barrier was calculated, so a member with no remark on a lower product may be only metastable too. Members can also differ in their cell, as each one's coverage shows, and unlike surfaces in their slab's thickness and in how fully they're ended."], "members": [{"member": "bare bixbyite Y₂O₃(111)", "note": "0.5 per nm²; O bonded to the surface's Y at 2.71 Å; its class is unchecked against measurements", "r²SCAN+rVV10": -0.34, "rev-vdW-DF2": -0.35, "RPBE-D3": -0.18, "HSE06-D3": -0.1, "ωB97M-V": -0.12}, {"member": "fluorinated bixbyite Y₂O₃(111), with 3.1 bridging F per nm²", "note": "0.5 per nm²; O bonded to the surface's Y at 2.88 Å; its class is unchecked against measurements", "r²SCAN+rVV10": -0.27, "rev-vdW-DF2": -0.22, "RPBE-D3": -0.13, "HSE06-D3": -0.17, "ωB97M-V": -0.21}, {"member": "fluorinated bixbyite Y₂O₃(111), with 9.3 F per nm²", "note": "0.5 per nm²; O bonded to the surface's Y at 2.78 Å; its class is unchecked against measurements", "r²SCAN+rVV10": -0.2, "rev-vdW-DF2": -0.13, "RPBE-D3": -0.05, "HSE06-D3": -0.13, "ωB97M-V": -0.17}, {"member": "hydroxylated bixbyite Y₂O₃(111), with 3.1 bridging OH per nm²", "note": "0.5 per nm²; O bonded to the surface's Y at 2.83 Å; its class is unchecked against measurements; its own record has a doubt", "r²SCAN+rVV10": -0.28, "rev-vdW-DF2": -0.26, "RPBE-D3": -0.14, "HSE06-D3": -0.12}], "agreement": {"margin": 0.05, "all methods": {"on_each_member's_sign": {"agree": 3, "disagree": 0, "too_close_to_tell": 1}, "on_each_pair's_order": {"agree": 0, "disagree": 1, "too_close_to_tell": 5}}, "rev-vdW-DF2 against r²SCAN+rVV10": {"on_each_member's_sign": {"agree": 4, "disagree": 0}, "on_each_pair's_order": {"agree": 5, "disagree": 0, "too_close_to_tell": 1}, "mean_difference": 0.0325, "mean_absolute_difference_as_percent_of_the_mean_size": 13.8, "mean_absolute_difference_in_changes_between_members_as_percent_of_their_mean_size": 62.8}, "RPBE-D3 against r²SCAN+rVV10": {"on_each_member's_sign": {"agree": 3, "disagree": 0, "too_close_to_tell": 1}, "on_each_pair's_order": {"agree": 3, "disagree": 0, "too_close_to_tell": 3}, "mean_difference": 0.148, "mean_absolute_difference_as_percent_of_the_mean_size": 54.1, "mean_absolute_difference_in_changes_between_members_as_percent_of_their_mean_size": 16.3}, "HSE06-D3 against r²SCAN+rVV10": {"on_each_member's_sign": {"agree": 4, "disagree": 0}, "on_each_pair's_order": {"agree": 0, "disagree": 1, "too_close_to_tell": 5}, "mean_difference": 0.143, "mean_absolute_difference_as_percent_of_the_mean_size": 52.3, "mean_absolute_difference_in_changes_between_members_as_percent_of_their_mean_size": 132.6}, "ωB97M-V against r²SCAN+rVV10": {"on_each_member's_sign": {"agree": 3, "disagree": 0}, "on_each_pair's_order": {"agree": 0, "disagree": 1, "too_close_to_tell": 2}, "mean_difference": 0.103, "mean_absolute_difference_as_percent_of_the_mean_size": 38.3, "mean_absolute_difference_in_changes_between_members_as_percent_of_their_mean_size": 135.7}}}]}